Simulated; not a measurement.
{"formula": "BaBAsS4", "space_group": "Pnma", "property": "infrared spectrum", "method": {"name": "r²SCAN+rVV10, from the harmonic vibrations at Γ and the Born charges, with the response to a field in r²SCAN", "program": "dft", "known_error": "In our tests of r²SCAN on 200 measured infrared and Raman lines of 41 crystals, half of the frequencies were within 1.6% and nine in ten within 7%, soft ones worst, but no intensity was compared with a measurement."}, "notes": ["By symmetry, the optical modes are 13Ag + 8B1g + 13B2g + 8B3g, seen in Raman spectra alone; 12B1u + 7B2u + 12B3u, seen in infrared spectra alone; and 8Au, seen in neither.", "Only a few kinds of bond are examined in naming a mode's motion, so it may also stretch others.", "The lines are at their harmonic, transverse frequencies. Stability away from Γ wasn't calculated. Intensities are areas, averaged over directions and for a mole of the formula as it's written. A relative one has the largest as 100, and is null where symmetry forbids the line. Brackets give the direction of the field that is absorbed. Only the main shares of the kinetic energy are given.", "The remaining notes are on the crystal's structure and ground state.", "The gap in r²SCAN+rVV10 is typically 20 to 30% too narrow, by our tests."], "structure": {"cell": {"a": 9.589, "b": 6.13, "c": 11.722}, "sites": [["Ba", "4c", 0.0233, 0.25, 0.1697], ["B", "4c", 0.3095, 0.25, 0.955], ["As", "4c", 0.1967, 0.25, 0.524], ["S", "4c", 0.3416, 0.25, 0.1034], ["S", "4c", 0.4139, 0.25, 0.5872], ["S", "8d", 0.214, 0.5002, 0.3731]], "relaxed_in": "r²SCAN+rVV10", "starting_structure": "a guess, made by putting other elements into another crystal's structure, and relaxing or resizing it with learned potentials"}, "values": {"infrared_active_lines": 31, "strongest_line_cm-1": 824, "its_intensity_km_per_mol": 1114, "total_intensity_km_per_mol": 2745, "highest_polar_longitudinal_frequency_cm-1": 955, "lines": [{"frequency_cm-1": 34, "symmetry": "Au", "relative_intensity": null, "raman_active": false, "kinetic_energy": "Ba 59%, S 25%, As 15%"}, {"frequency_cm-1": 45, "symmetry": "B3g", "relative_intensity": null, "raman_active": true, "kinetic_energy": "Ba 37%, S 34%, As 26%"}, {"frequency_cm-1": 46, "symmetry": "Ag", "relative_intensity": null, "raman_active": true, "kinetic_energy": "Ba 43%, S 41%"}, {"frequency_cm-1": 53, "symmetry": "B1u (∥ c)", "relative_intensity": 0, "raman_active": false, "kinetic_energy": "S 42%, As 35%, Ba 20%"}, {"frequency_cm-1": 54, "symmetry": "Au", "relative_intensity": null, "raman_active": false, "kinetic_energy": "S 37%, As 33%, Ba 27%"}, {"frequency_cm-1": 56, "symmetry": "B1g", "relative_intensity": null, "raman_active": true, "kinetic_energy": "Ba 64%, As 23%"}, {"frequency_cm-1": 56, "symmetry": "B2g", "relative_intensity": null, "raman_active": true, "kinetic_energy": "Ba 41%, S 33%, As 25%"}, {"frequency_cm-1": 58, "symmetry": "B1g", "relative_intensity": null, "raman_active": true, "kinetic_energy": "S 44%, As 29%, Ba 22%"}, {"frequency_cm-1": 61, "symmetry": "B3u (∥ a)", "relative_intensity": 0, "raman_active": false, "kinetic_energy": "Ba 76%, S 16%"}, {"frequency_cm-1": 62, "symmetry": "Ag", "relative_intensity": null, "raman_active": true, "kinetic_energy": "Ba 56%, S 23%, As 20%"}, {"frequency_cm-1": 67, "symmetry": "B3g", "relative_intensity": null, "raman_active": true, "kinetic_energy": "Ba 58%, As 25%"}, {"frequency_cm-1": 68, "symmetry": "B2u (∥ b)", "relative_intensity": 0, "raman_active": false, "kinetic_energy": "Ba 50%, As 30%, S 19%"}, {"frequency_cm-1": 69, "symmetry": "Ag", "relative_intensity": null, "raman_active": true, "kinetic_energy": "S 38%, As 35%, Ba 25%"}, {"frequency_cm-1": 83, "symmetry": "B3u (∥ a)", "relative_intensity": 0, "raman_active": false, "kinetic_energy": "As 50%, S 38%"}, {"frequency_cm-1": 85, "symmetry": "B1u (∥ c)", "relative_intensity": 4, "raman_active": false, "kinetic_energy": "S 43%, Ba 39%, As 16%"}, {"frequency_cm-1": 86, "symmetry": "B3g", "relative_intensity": null, "raman_active": true, "kinetic_energy": "S 78%, As 20%"}, {"frequency_cm-1": 86, "symmetry": "B2g", "relative_intensity": null, "raman_active": true, "kinetic_energy": "As 52%, S 37%"}, {"frequency_cm-1": 89, "symmetry": "B1g", "relative_intensity": null, "raman_active": true, "kinetic_energy": "S 73%, As 19%"}, {"frequency_cm-1": 91, "symmetry": "B2u (∥ b)", "relative_intensity": 22, "raman_active": false, "kinetic_energy": "S 79%, As 19%"}, {"frequency_cm-1": 92, "symmetry": "Au", "relative_intensity": null, "raman_active": false, "kinetic_energy": "S 77%, As 23%"}, {"frequency_cm-1": 98, "symmetry": "B2g", "relative_intensity": null, "raman_active": true, "kinetic_energy": "Ba 59%, S 28%"}, {"frequency_cm-1": 104, "symmetry": "Ag", "relative_intensity": null, "raman_active": true, "kinetic_energy": "Ba 49%, As 25%, S 25%"}, {"frequency_cm-1": 104, "symmetry": "B2g", "relative_intensity": null, "raman_active": true, "kinetic_energy": "Ba 55%, S 24%, As 19%"}, {"frequency_cm-1": 106, "symmetry": "B3u (∥ a)", "relative_intensity": 3, "raman_active": false, "kinetic_energy": "Ba 52%, As 24%, S 23%"}, {"frequency_cm-1": 109, "symmetry": "B1u (∥ c)", "relative_intensity": 0, "raman_active": false, "kinetic_energy": "Ba 64%, S 19%, As 17%"}, {"frequency_cm-1": 131, "symmetry": "B2g", "relative_intensity": null, "raman_active": true, "kinetic_energy": "S 67%, Ba 25%"}, {"frequency_cm-1": 132, "symmetry": "Ag", "relative_intensity": null, "raman_active": true, "kinetic_energy": "S 75%"}, {"frequency_cm-1": 133, "symmetry": "B3u (∥ a)", "relative_intensity": 0, "raman_active": false, "kinetic_energy": "S 86%"}, {"frequency_cm-1": 137, "symmetry": "B2u (∥ b)", "relative_intensity": 3, "raman_active": false, "kinetic_energy": "S 93%", "motion": "turns BS₃ groups"}, {"frequency_cm-1": 140, "symmetry": "B3g", "relative_intensity": null, "raman_active": true, "kinetic_energy": "S 100%", "motion": "turns BS₃ groups"}, {"frequency_cm-1": 141, "symmetry": "B1u (∥ c)", "relative_intensity": 4, "raman_active": false, "kinetic_energy": "S 60%, Ba 25%"}, {"frequency_cm-1": 142, "symmetry": "Au", "relative_intensity": null, "raman_active": false, "kinetic_energy": "S 87%", "motion": "turns BS₃ groups"}, {"frequency_cm-1": 142, "symmetry": "B1g", "relative_intensity": null, "raman_active": true, "kinetic_energy": "S 96%", "motion": "turns BS₃ groups"}, {"frequency_cm-1": 163, "symmetry": "B1u (∥ c)", "relative_intensity": 0, "raman_active": false, "kinetic_energy": "S 79%"}, {"frequency_cm-1": 164, "symmetry": "B2g", "relative_intensity": null, "raman_active": true, "kinetic_energy": "S 87%"}, {"frequency_cm-1": 165, "symmetry": "Ag", "relative_intensity": null, "raman_active": true, "kinetic_energy": "S 78%"}, {"frequency_cm-1": 166, "symmetry": "B3u (∥ a)", "relative_intensity": 6, "raman_active": false, "kinetic_energy": "S 78%"}, {"frequency_cm-1": 173, "symmetry": "Ag", "relative_intensity": null, "raman_active": true, "kinetic_energy": "S 68%, As 18%"}, {"frequency_cm-1": 180, "symmetry": "B1u (∥ c)", "relative_intensity": 4, "raman_active": false, "kinetic_energy": "S 66%, As 23%"}, {"frequency_cm-1": 188, "symmetry": "B3u (∥ a)", "relative_intensity": 1, "raman_active": false, "kinetic_energy": "S 71%, As 16%"}, {"frequency_cm-1": 188, "symmetry": "B2g", "relative_intensity": null, "raman_active": true, "kinetic_energy": "S 69%, As 17%"}, {"frequency_cm-1": 196, "symmetry": "Au", "relative_intensity": null, "raman_active": false, "kinetic_energy": "S 96%"}, {"frequency_cm-1": 197, "symmetry": "B2u (∥ b)", "relative_intensity": 7, "raman_active": false, "kinetic_energy": "S 95%"}, {"frequency_cm-1": 206, "symmetry": "B1g", "relative_intensity": null, "raman_active": true, "kinetic_energy": "S 96%"}, {"frequency_cm-1": 207, "symmetry": "B3g", "relative_intensity": null, "raman_active": true, "kinetic_energy": "S 95%"}, {"frequency_cm-1": 212, "symmetry": "Ag", "relative_intensity": null, "raman_active": true, "kinetic_energy": "S 72%, As 23%"}, {"frequency_cm-1": 213, "symmetry": "B2g", "relative_intensity": null, "raman_active": true, "kinetic_energy": "S 75%, As 21%"}, {"frequency_cm-1": 215, "symmetry": "B1u (∥ c)", "relative_intensity": 4, "raman_active": false, "kinetic_energy": "S 72%, As 24%"}, {"frequency_cm-1": 217, "symmetry": "B3u (∥ a)", "relative_intensity": 2, "raman_active": false, "kinetic_energy": "S 68%, As 25%"}, {"frequency_cm-1": 261, "symmetry": "B3g", "relative_intensity": null, "raman_active": true, "kinetic_energy": "S 74%, As 19%"}, {"frequency_cm-1": 262, "symmetry": "B1g", "relative_intensity": null, "raman_active": true, "kinetic_energy": "S 74%, As 19%"}, {"frequency_cm-1": 262, "symmetry": "Au", "relative_intensity": null, "raman_active": false, "kinetic_energy": "S 74%, As 19%"}, {"frequency_cm-1": 262, "symmetry": "B2u (∥ b)", "relative_intensity": 5, "raman_active": false, "kinetic_energy": "S 74%, As 19%"}, {"frequency_cm-1": 294, "symmetry": "B2u (∥ b)", "relative_intensity": 18, "raman_active": false, "kinetic_energy": "S 90%", "motion": "stretches As–S"}, {"frequency_cm-1": 295, "symmetry": "B3g", "relative_intensity": null, "raman_active": true, "kinetic_energy": "S 91%", "motion": "stretches As–S"}, {"frequency_cm-1": 296, "symmetry": "Au", "relative_intensity": null, "raman_active": false, "kinetic_energy": "S 90%", "motion": "stretches As–S"}, {"frequency_cm-1": 296, "symmetry": "B1g", "relative_intensity": null, "raman_active": true, "kinetic_energy": "S 91%", "motion": "stretches As–S"}, {"frequency_cm-1": 356, "symmetry": "Ag", "relative_intensity": null, "raman_active": true, "kinetic_energy": "S 75%, As 24%", "motion": "stretches As–S"}, {"frequency_cm-1": 358, "symmetry": "B1u (∥ c)", "relative_intensity": 5, "raman_active": false, "kinetic_energy": "S 77%, As 23%", "motion": "stretches As–S"}, {"frequency_cm-1": 365, "symmetry": "B2g", "relative_intensity": null, "raman_active": true, "kinetic_energy": "S 76%, As 23%", "motion": "stretches As–S"}, {"frequency_cm-1": 366, "symmetry": "B3u (∥ a)", "relative_intensity": 8, "raman_active": false, "kinetic_energy": "S 76%, As 24%", "motion": "stretches As–S"}, {"frequency_cm-1": 387, "symmetry": "B3u (∥ a)", "relative_intensity": 8, "raman_active": false, "kinetic_energy": "S 74%, As 20%", "motion": "stretches As–S"}, {"frequency_cm-1": 389, "symmetry": "B1u (∥ c)", "relative_intensity": 0, "raman_active": false, "kinetic_energy": "S 74%, As 20%", "motion": "stretches As–S"}, {"frequency_cm-1": 394, "symmetry": "Ag", "relative_intensity": null, "raman_active": true, "kinetic_energy": "S 78%, As 22%", "motion": "stretches As–S"}, {"frequency_cm-1": 395, "symmetry": "B2g", "relative_intensity": null, "raman_active": true, "kinetic_energy": "S 77%, As 23%", "motion": "stretches As–S"}, {"frequency_cm-1": 420, "symmetry": "B3u (∥ a)", "relative_intensity": 0, "raman_active": false, "kinetic_energy": "B 82%, S 17%", "motion": "bends BS₃ groups"}, {"frequency_cm-1": 421, "symmetry": "B1u (∥ c)", "relative_intensity": 0, "raman_active": false, "kinetic_energy": "B 83%, S 16%", "motion": "bends BS₃ groups"}, {"frequency_cm-1": 422, "symmetry": "B2g", "relative_intensity": null, "raman_active": true, "kinetic_energy": "B 87%", "motion": "bends BS₃ groups"}, {"frequency_cm-1": 423, "symmetry": "Ag", "relative_intensity": null, "raman_active": true, "kinetic_energy": "B 86%", "motion": "bends BS₃ groups"}, {"frequency_cm-1": 482, "symmetry": "B3u (∥ a)", "relative_intensity": 0, "raman_active": false, "kinetic_energy": "S 100%", "motion": "stretches B–S symmetrically"}, {"frequency_cm-1": 483, "symmetry": "B2g", "relative_intensity": null, "raman_active": true, "kinetic_energy": "S 99%", "motion": "stretches B–S symmetrically"}, {"frequency_cm-1": 485, "symmetry": "B1u (∥ c)", "relative_intensity": 0, "raman_active": false, "kinetic_energy": "S 100%", "motion": "stretches B–S symmetrically"}, {"frequency_cm-1": 486, "symmetry": "Ag", "relative_intensity": null, "raman_active": true, "kinetic_energy": "S 100%", "motion": "stretches B–S symmetrically"}, {"frequency_cm-1": 818, "symmetry": "B1g", "relative_intensity": null, "raman_active": true, "kinetic_energy": "B 86%", "motion": "stretches B–S antisymmetrically"}, {"frequency_cm-1": 819, "symmetry": "Au", "relative_intensity": null, "raman_active": false, "kinetic_energy": "B 86%", "motion": "stretches B–S antisymmetrically"}, {"frequency_cm-1": 824, "symmetry": "B3g", "relative_intensity": null, "raman_active": true, "kinetic_energy": "B 86%", "motion": "stretches B–S antisymmetrically"}, {"frequency_cm-1": 824, "symmetry": "B2u (∥ b)", "relative_intensity": 100, "raman_active": false, "kinetic_energy": "B 86%", "motion": "stretches B–S antisymmetrically"}, {"frequency_cm-1": 931, "symmetry": "Ag", "relative_intensity": null, "raman_active": true, "kinetic_energy": "B 84%, S 16%", "motion": "stretches B–S antisymmetrically"}, {"frequency_cm-1": 933, "symmetry": "B2g", "relative_intensity": null, "raman_active": true, "kinetic_energy": "B 83%, S 17%", "motion": "stretches B–S antisymmetrically"}, {"frequency_cm-1": 941, "symmetry": "B1u (∥ c)", "relative_intensity": 36, "raman_active": false, "kinetic_energy": "B 83%, S 16%", "motion": "stretches B–S antisymmetrically"}, {"frequency_cm-1": 953, "symmetry": "B3u (∥ a)", "relative_intensity": 4, "raman_active": false, "kinetic_energy": "B 82%, S 17%", "motion": "stretches B–S antisymmetrically"}]}, "ground_state": {"method": "r²SCAN+rVV10", "program": "dft", "energy_above_hull_meV_per_atom": 0, "magnetic_order": "none"}, "notes_on_the_results": {"notes": ["The Born charges, as means over directions and each element's atoms, are 2.72 for Ba, 1.60 for B, 2.27 for As and −1.65 for S. A line's dipole needn't follow from the mean Born charges, since their principal values run from −0.06 to 3.16 for B, from 0.92 to 3.53 for As and from −2.58 to −0.66 for S."]}, "run_times": {"this_property": ["r²SCAN+rVV10 finite-difference Γ-point phonons with their ground state (28 atoms, 24 k-points): 3.2 min on 16 vCPUs (AMD EPYC).", "r²SCAN DFPT permittivity and Born charges with their ground state (28 atoms, 24 k-points, further k-points of its own for the field's response): 90 s on 16 vCPUs (AMD EPYC).", "Together these used 75 vCPU-minutes."]}}